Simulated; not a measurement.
{"reaction": "Mo(N(CH3)2)4 + HI → Mo(N(CH3)2)3I + HN(CH3)2", "what": "Protolysis in the gas: the I of HI takes the place of N(CH3)2 on Mo, and that leaves with its H.", "about": "One reaction of two uncharged molecules in the gas. The first is a precursor for atomic layer or chemical vapour deposition, a fragment of one or the product of its earlier exchanges, and the other a co-reactant, etchant, by-product or radical that it may meet. Such reactions run where doses overlap, and are only analogues of those on a surface. The reaction was listed by rule, so the same pair may react faster in another way, and its molecules may never have been made. Each is taken as a monomer, though some, such as BH3 and many of Al's, dimerise. Formulas show which atoms are joined, and no multiple bonds.", "method": {"program": "PySCF 2.15.1, in Gaussian basis sets with density fitting. Elements beyond Kr have scalar-relativistic core potentials, and lighter ones no relativity.", "search": "The learned potential OrbMol-v2 searched each molecule's shapes, conformers and spins. It sought the path from random guesses with the bonds half made, and by drawing the free molecules together, and followed each saddle down on both sides. Isomers of one complex are taken to interconvert freely.", "structures": "The lowest few forms of each molecule and the lowest path's saddles were relaxed in ωB97X-D3(BJ), in def2-TZVP with def2-SVP on C and H. So were that path's intermediates, and the reactants' complex and the deepest one where the potential binds them by over 34 kJ/mol, in one whole spin. That functional also gave the harmonic vibrations (by finite differences), the dipoles, the Mayer bond orders and the Hirshfeld charges, whose free atoms are spherical, spin-restricted Hartree–Fock ones.", "energies": "Single points on those structures in def2-TZVPD, with no counterpoise correction. ωB97M-V is the main method, and each molecule has the spin that is lowest in it. Open shells are unrestricted, and so is a singlet saddle, pair's complex or molecule with a partly filled d shell, where ωB97X-D3(BJ) finds that lower. Those states were tested for stability only in that functional, from which the others start. The d⁰ molecules of Cr, Ru and Os were tested too, unless a doubt says otherwise, but are taken as open shells only where all four functionals prefer that by 8 kJ/mol or more, since exact exchange favours it. Other singlet molecules are restricted and untested. r²SCAN has no exact exchange, and usually puts barriers too low. Spin–orbit coupling is left out, but for the levels of free O, OH and halogen atoms, which are from separate first-order PBE0 runs in our DFT code.", "thermal_terms": "Ideal gases at 1 bar, of rigid rotors with unscaled harmonic vibrations, each in one conformer. The entropy of modes under about 100 cm⁻¹ is damped by Grimme's formula. All the methods share these terms.", "rates": "Transition-state theory from the free reactants over each saddle, with Eckart's tunnelling. That is in series with their meeting, as hard spheres 5 Å across, and with the products' parting, by detailed balance with such a meeting (or for a single product, with its falling apart at kT/h). They're forward rates, in the limit of high pressure, with any complex in a steady state. An error of 10 kJ/mol changes one eightfold at 300 °C. The shared entropies' error can be tenfold too, and isn't in the spread."}, "known_errors": ["Against measurements on small molecules, ωB97M-V missed three of our five marks. Its reaction enthalpies are off by 7 kJ/mol on average (8%) in 27 cases with no transition metal, which passed, and by 20 (24%) in 14 with one, which missed. Its 16 rates of abstraction are off threefold on average, which passed. Its 12 other rates are off twentyfold, and their changes between like cases by 106%, which missed. The worst are its only two of transition metals: Ti(NMe2)4 with NH3 is ten million times too slow, for no known reason, and Fe(CO)4 with H2, which changes spin, 20,000 times too fast. Its 20 activation energies are off by 7 kJ/mol (42%), which missed. In that order CCSD(T), which lacks that Ti case, is off by 6%, 16%, elevenfold, eightfold and 21%. Four more cases have no calculated rate. Nearly all the rates are of silanes and germanes, and none is of Mo, W, Ru, Rh or Ir, nor of an exchange between centres, a silylation, an addition to an oxo or a transfer of O.", "In 47 random cases with a rate, most of them small, a separate search from other random starts gave one over ten times higher in 1 (2%), by 300,000 times, and over ten times lower in 2.", "DFT refines only the potential's lowest saddle for a stage, unless that fails. "], "molecules": {"Mo(N(CH3)2)4": {"spin": "singlet", "reacting_bonds": ["Mo–N 1.93 Å, order 0.96"], "charges_e": ["Mo +0.64"], "dipole_D": 0.0, "symmetry_number": 4}, "HI": {"spin": "singlet", "reacting_bonds": ["H–I 1.61 Å, order 0.99"], "dipole_D": 0.51, "symmetry_number": 1}, "Mo(N(CH3)2)3I": {"spin": "singlet", "other_spins_over_it_kJ_mol": {"triplet": {"ωB97M-V": 15.3, "PW6B95-D3(BJ)": 15.7, "PBE0-D3(BJ)": 8.0, "r²SCAN-D4": 3.0}}, "reacting_bonds": ["Mo–I 2.64 Å, order 1.00"], "charges_e": ["Mo +0.56"], "dipole_D": 4.37, "symmetry_number": 1}, "HN(CH3)2": {"spin": "singlet", "reacting_bonds": ["H–N 1.01 Å, order 0.98"], "dipole_D": 1.07, "symmetry_number": 1}}, "reaction_enthalpy_at_298_K_kJ_mol": {"ωB97M-V": -70.7, "PW6B95-D3(BJ)": -78.1, "PBE0-D3(BJ)": -76.5, "r²SCAN-D4": -71.9, "range": "7.4 kJ/mol, 10% of their mean size", "signs": "agree"}, "of_which_zero_point_kJ_mol": 17.4, "reaction_entropy_at_298_K_J_mol_K": 41.2, "ωB97M-V_reaction_free_energy_at_1_bar_kJ_mol": {"100 °C": -86.2, "200 °C": -90.1, "300 °C": -93.9, "400 °C": -97.5}, "paths": [{"whole_spin": "singlet", "tries": 248, "path": "The lowest that one search found. A lower one may exist.", "another_search": "Those tries were in two searches, of which the other gave a path that DFT didn't confirm whole.", "stages": [{"no_barrier": "On the potential the free reactants can fall together into the products' complex with no barrier. ωB97X-D3(BJ) single points at 20 places on that approach, from +6 to -136 kJ/mol over those molecules in their lowest spins, show none over 4 kJ/mol, though one between two of them wouldn't show, and that functional and basis tend to bind more than ωB97M-V does."}], "lowest_complexes_found": [{"what": "the products' complex", "enthalpy_over_the_free_reactants_at_298_K_kJ_mol": {"ωB97M-V": -123.1, "PW6B95-D3(BJ)": -127.3, "PBE0-D3(BJ)": -119.2, "r²SCAN-D4": -111.6, "range": "15.7 kJ/mol, 13% of their mean size", "signs": "agree"}, "entropy_at_298_K_J_mol_K": -149.7, "parting": ["Mo–N 2.49 Å, order 0.24", "H–I 2.65 Å, order 0.05"], "forming": ["Mo–I 2.70 Å, order 0.90", "H–N 1.02 Å, order 0.92"], "charge_on_the_first_reactants_atoms_e": 0.19}]}], "rates": {"no_saddle": "The methods enter only by the reaction's free energy, so their agreement says nothing of the rate's error.", "°C": [100, 200, 300, 400], "log10_rate_constant_cm3_per_molecule_and_s": {"hard spheres": [-9.6, -9.6, -9.5, -9.5]}, "ωB97M-V_log10_chance_per_collision": [0.0, 0.0, 0.0, 0.0], "ωB97M-V_limited_at_300_°C_by": "the reactants' meeting, so this is only a ceiling, and the need to line up can make the real rate far lower"}, "run_times": ["search over shapes, conformers and spins, with the learned potential OrbMol-v2, 2 runs (29 to 37 atoms): 198 to 236 s each on 16 vCPUs (AMD EPYC).", "ωB97X-D3(BJ) relaxations and vibrations, and single points in four functionals, in PySCF, 2 runs (29 to 37 atoms): 7,589 to 9,004 s each on 16 vCPUs (AMD EPYC).", "search over shapes, conformers and spins, with the learned potential OrbMol-v2, 2 runs (2 to 10 atoms): 7 to 25 s each on 4 vCPUs (AMD EPYC, Intel Xeon).", "ωB97X-D3(BJ) relaxations and vibrations, and single points in four functionals, in PySCF, 2 runs (2 to 10 atoms): 11 to 95 s each on 4 vCPUs (AMD EPYC).", "search for a reaction's path, with the learned potential OrbMol-v2, 2 runs (39 atoms): 2,902 to 3,028 s each on 16 vCPUs (AMD EPYC).", "ωB97X-D3(BJ) saddle search and vibrations, and single points in four functionals, in PySCF, 2 runs (39 atoms): 8,624 to 28,026 s each on 32 vCPUs (AMD EPYC).", "ωB97X-D3(BJ) relaxation of a complex, its vibrations, and single points in four functionals, in PySCF, 3 runs (39 atoms): 8,813 to 12,931 s each on 32 vCPUs (AMD EPYC).", "ωB97X-D3(BJ) single points along a path, in PySCF (39 atoms): 3,429 s on 32 vCPUs (AMD EPYC)."]}